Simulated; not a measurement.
{"series": "Ordered monolayers: R = octadecyl; bare Rh(111); 4.02 molecules per nm²", "what_changes": "the head", "about": "These values are gathered from the members' own records, and the series may have further members that aren't given here. A pair of members is compared in the methods that have both. The methods disagree on it if two put it in opposite orders, each by more than any stated margin, and it's otherwise too close to tell if one is within that margin. Signs are counted likewise. A percentage is null where the mean size is within the margin. Agreement between methods doesn't show that they're right.", "quantities": [{"quantity": "the energy of the equation, per molecule, in eV", "methods_and_checks": ["Plane-wave PAW DFT in VASP 6.6.1, at 0 K with no vibrations. rev-vdW-DF2 relaxed the structures, and r²SCAN+rVV10, optB88-vdW and BEEF-vdW are single points on those. These calculations missed our marks against measured monolayers, as their changes of work function are off by 69 to 87%, mostly too negative, and their energies are unchecked. A second, harder search of 55 random layers found a packing over 0.1 eV lower for 3 of them, by up to 0.3 eV (16%). It moved their changes of work function, which depend strongly on the packing, by about 0.14 eV (12%) on average, and by up to 1.6 eV."], "members": [{"member": "R–C≡CH → RCC* + ½ H₂", "rev-vdW-DF2": -3.57, "r²SCAN+rVV10": -3.85, "optB88-vdW": -4.0, "BEEF-vdW": -2.63}, {"member": "R–NH₂ → RNH₂*", "rev-vdW-DF2": -2.61, "r²SCAN+rVV10": -2.81, "optB88-vdW": -3.23, "BEEF-vdW": -1.78}, {"member": "R–OH → RO* + ½ H₂", "rev-vdW-DF2": -1.85, "r²SCAN+rVV10": -2.02, "optB88-vdW": -2.5, "BEEF-vdW": -1.25}, {"member": "R–PO(OH)₂ → RPO₃* + H₂", "rev-vdW-DF2": -2.29, "r²SCAN+rVV10": -2.55, "optB88-vdW": -3.01, "BEEF-vdW": -1.53}, {"member": "R–PO(OH)₂ → RPO₃H* + ½ H₂", "rev-vdW-DF2": -2.94, "r²SCAN+rVV10": -3.24, "optB88-vdW": -3.68, "BEEF-vdW": -2.14}, {"member": "R–SH → RS* + ½ H₂", "rev-vdW-DF2": -3.5, "r²SCAN+rVV10": -3.74, "optB88-vdW": -4.07, "BEEF-vdW": -2.67}, {"member": "R–SO₃H → RSO₃* + ½ H₂", "rev-vdW-DF2": -2.6, "r²SCAN+rVV10": -2.97, "optB88-vdW": -3.32, "BEEF-vdW": -1.92}], "agreement": {"margin": 0.1, "all methods": {"on_each_member's_sign": {"agree": 7, "disagree": 0}, "on_each_pair's_order": {"agree": 19, "disagree": 0, "too_close_to_tell": 2}}, "r²SCAN+rVV10 against rev-vdW-DF2": {"on_each_member's_sign": {"agree": 7, "disagree": 0}, "on_each_pair's_order": {"agree": 19, "disagree": 0, "too_close_to_tell": 2}, "mean_difference": -0.26, "mean_absolute_difference_as_percent_of_the_mean_size": 9.4, "mean_absolute_difference_in_changes_between_members_as_percent_of_their_mean_size": 10.6}, "optB88-vdW against rev-vdW-DF2": {"on_each_member's_sign": {"agree": 7, "disagree": 0}, "on_each_pair's_order": {"agree": 19, "disagree": 0, "too_close_to_tell": 2}, "mean_difference": -0.636, "mean_absolute_difference_as_percent_of_the_mean_size": 23.0, "mean_absolute_difference_in_changes_between_members_as_percent_of_their_mean_size": 16.8}, "BEEF-vdW against rev-vdW-DF2": {"on_each_member's_sign": {"agree": 7, "disagree": 0}, "on_each_pair's_order": {"agree": 19, "disagree": 0, "too_close_to_tell": 2}, "mean_difference": 0.777, "mean_absolute_difference_as_percent_of_the_mean_size": 28.1, "mean_absolute_difference_in_changes_between_members_as_percent_of_their_mean_size": 17.6}}}, {"quantity": "the change of work function, in eV", "methods_and_checks": ["Plane-wave PAW DFT in VASP 6.6.1, at 0 K with no vibrations. rev-vdW-DF2 relaxed the structures, and r²SCAN+rVV10, optB88-vdW and BEEF-vdW are single points on those. These calculations missed our marks against measured monolayers, as their changes of work function are off by 69 to 87%, mostly too negative, and their energies are unchecked. A second, harder search of 55 random layers found a packing over 0.1 eV lower for 3 of them, by up to 0.3 eV (16%). It moved their changes of work function, which depend strongly on the packing, by about 0.14 eV (12%) on average, and by up to 1.6 eV."], "members": [{"member": "R–C≡CH → RCC* + ½ H₂", "rev-vdW-DF2": -1.49, "r²SCAN+rVV10": -1.45, "optB88-vdW": -1.46, "BEEF-vdW": -1.33}, {"member": "R–NH₂ → RNH₂*", "rev-vdW-DF2": -2.88, "r²SCAN+rVV10": -2.9, "optB88-vdW": -2.87, "BEEF-vdW": -2.79}, {"member": "R–OH → RO* + ½ H₂", "rev-vdW-DF2": -2.04, "r²SCAN+rVV10": -1.97, "optB88-vdW": -2.01, "BEEF-vdW": -1.87}, {"member": "R–PO(OH)₂ → RPO₃* + H₂", "rev-vdW-DF2": -1.12, "r²SCAN+rVV10": -0.92, "optB88-vdW": -1.05, "BEEF-vdW": -0.86}, {"member": "R–PO(OH)₂ → RPO₃H* + ½ H₂", "rev-vdW-DF2": -1.83, "r²SCAN+rVV10": -1.75, "optB88-vdW": -1.79, "BEEF-vdW": -1.62}, {"member": "R–SH → RS* + ½ H₂", "rev-vdW-DF2": -1.63, "r²SCAN+rVV10": -1.56, "optB88-vdW": -1.59, "BEEF-vdW": -1.44}, {"member": "R–SO₃H → RSO₃* + ½ H₂", "rev-vdW-DF2": -2.67, "r²SCAN+rVV10": -2.61, "optB88-vdW": -2.63, "BEEF-vdW": -2.43}], "agreement": {"margin": 0.3, "all methods": {"on_each_member's_sign": {"agree": 7, "disagree": 0}, "on_each_pair's_order": {"agree": 16, "disagree": 0, "too_close_to_tell": 5}}, "r²SCAN+rVV10 against rev-vdW-DF2": {"on_each_member's_sign": {"agree": 7, "disagree": 0}, "on_each_pair's_order": {"agree": 16, "disagree": 0, "too_close_to_tell": 5}, "mean_difference": 0.0714, "mean_absolute_difference_as_percent_of_the_mean_size": 4.0, "mean_absolute_difference_in_changes_between_members_as_percent_of_their_mean_size": 9.3}, "optB88-vdW against rev-vdW-DF2": {"on_each_member's_sign": {"agree": 7, "disagree": 0}, "on_each_pair's_order": {"agree": 17, "disagree": 0, "too_close_to_tell": 4}, "mean_difference": 0.0371, "mean_absolute_difference_as_percent_of_the_mean_size": 1.9, "mean_absolute_difference_in_changes_between_members_as_percent_of_their_mean_size": 2.6}, "BEEF-vdW against rev-vdW-DF2": {"on_each_member's_sign": {"agree": 7, "disagree": 0}, "on_each_pair's_order": {"agree": 16, "disagree": 0, "too_close_to_tell": 5}, "mean_difference": 0.189, "mean_absolute_difference_as_percent_of_the_mean_size": 9.7, "mean_absolute_difference_in_changes_between_members_as_percent_of_their_mean_size": 8.8}}}]}